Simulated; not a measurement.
{"formula": "Zr2AlSi3", "space_group": "Amm2", "property": "plasma frequency and Fermi velocity", "method": {"name": "r²SCAN", "program": "The DFT code and BoltzTraP2 26.3.1", "known_error": "In our tests on 28 metals, its plasma frequencies missed the measured ones by 13% in the median and were mostly too high, most of all in the magnets Fe and FeSn, at 1.7 and 2.6 times the measured."}, "notes": ["BoltzTraP2 interpolated the bands from 848 irreducible k-points. The sums over the Fermi surface are at 300 K, without spin–orbit coupling. The plasma frequency is Drude's, unscreened. All electrons are taken to have one mean free path λ, which isn't calculated. Correlations that make electrons heavier are left out."], "structure": {"cell": {"a": 3.709, "b": 3.774, "c": 14.649}, "sites": [["Zr", "2a", 0, 0, 0], ["Zr", "2b", 0.5, 0, 0.1987], ["Al", "2a", 0, 0, 0.3493], ["Si", "2a", 0, 0, 0.6549], ["Si", "2b", 0.5, 0, 0.5442], ["Si", "2b", 0.5, 0, 0.8501]], "relaxed_in": "r²SCAN", "starting_structure": "a guess, made by putting other elements into another crystal's structure, and relaxing or resizing it with learned potentials"}, "values": {"plasma_frequency_eV": 3.45, "rms_fermi_velocity_1e5_m_per_s": 5.46, "resistivity_times_mean_free_path_1e-16_ohm_m2": 24.4, "lowest_plasma_frequency_eV": 2.6, "highest_plasma_frequency_eV": 4.49, "resistivity_times_mean_free_path_along_best_axis_1e-16_ohm_m2": 15.9, "resistivity_times_mean_free_path_along_worst_axis_1e-16_ohm_m2": 36.6}, "ground_state": {"method": "r²SCAN", "program": "dft", "energy_above_hull_meV_per_atom": 19, "magnetic_order": "none"}, "notes_on_the_results": {"notes": ["The plasma frequency is 4.49 eV along b, 2.98 along a and 2.60 along c, with a root mean square of 3.45. On their own k-mesh, these sums have 0.26 states per eV and atom at the Fermi level.", "The resistivity times λ is 15.9 × 10⁻¹⁶ Ω m² along b, 30.5 along a and 36.6 along c, with a harmonic mean of 24.4."]}, "run_times": {"this_property": ["r²SCAN single point with band energies (6 atoms, 448 k-points, bands at 132 k-points): 13 s on 4 vCPUs (AMD EPYC).", "r²SCAN single point with band energies, 4 runs (6 atoms, 448 k-points): from 6 s (bands at 335 k-points) to 15 s (bands at 320 k-points) on 16 vCPUs (AMD EPYC), summing to 42 s.", "BoltzTraP2, band interpolation and Boltzmann transport, 3 runs (6 atoms, 4 bands): from 5 s (132 irreducible k-points) to 8 s (848 irreducible k-points) on 4 vCPUs (AMD EPYC), summing to 19 s.", "Together these used 13 vCPU-minutes."]}}